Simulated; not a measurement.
{"formula": "FeAt2", "space_group": "Ibam", "property": "Bader charges", "method": {"name": "r²SCAN+rVV10, with Bader's analysis of the density", "program": "our DFT code", "known_error": "In our tests on over 100 crystals, our DFT code's and VASP's mean charges of an element differed by 0.01 e in the median, and by about 0.3 e at most, in perchlorates, where our DFT code's match a calculation with all the electrons."}, "notes": ["A Bader charge is not an oxidation state: in a salt it's usually smaller, and in an alloy it also counts how the atoms share the space.", "Our own script averages the atoms' charges, and gives any maximum of the density on a bond between two like atoms of a non-metal or metalloid to those atoms.", "The values leave out spin–orbit coupling.", "The remaining notes are on the crystal's structure and ground state.", "Nearly all the compounds of At from which the hull is built are copies of like elements' compounds, so a missing competing phase is likelier than usual.", "Spin–orbit coupling, left out unless a result names it, is strong in At. In our r²SCAN tests it raised four astatides' formation energies by 0.2 eV per At atom, lowered KAtF₄'s by as much, and narrowed the astatides' gaps by up to 0.9 eV.", "Without a U, the gap in r²SCAN+rVV10 of a compound with moments on an open d shell can be several times too narrow.", "r²SCAN+rVV10 can choose the wrong magnetic order, or give one to a crystal that really has none."], "caution": "The crystal's structure or ground state is in some doubt; see the notes after the results.", "structure": {"cell": {"a": 6.31, "b": 12.537, "c": 5.779}, "sites": [["Fe", "4a", 0, 0, 0.25], ["At", "8j", 0.256, 0.1288, 0]], "relaxed_in": "r²SCAN+rVV10", "starting_structure": "a guess, made by putting other elements into another crystal's structure, with its cell estimated from like compounds, by learned potentials and a fit to DFT's volumes"}, "values": {"mean_charges_e": {"Fe": 0.73, "At": -0.37}, "mean_basin_volumes_Å3": {"Fe": 15.7, "At": 49.3}}, "ground_state": {"method": "r²SCAN+rVV10", "program": "our DFT code", "energy_above_hull_meV_per_atom": 0, "magnetic_order": "antiferromagnetic"}, "notes_on_the_results": {"notes": ["The remaining notes are on the crystal's structure and ground state.", "The crystal's relaxation moved far from the starting structure.", "The ground state's band edges weren't searched for again with spin–orbit coupling, so its gap with that may be too wide."]}, "run_times": {"this_property": ["Our DFT code, r²SCAN+rVV10 single point with Bader charges (12 atoms, 120 k-points, spin-polarised): 63 s on 16 vCPUs (Intel Xeon)."]}}